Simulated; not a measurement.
{"film": "amorphous Ga₂O₃", "defect": "one F in place of an O", "series": "F atoms in place of O in amorphous Ga₂O₃, from site to site", "method": "Plane-wave PAW DFT in our DFT code, at the one k-point (¼, ¼, ¼) and at the film's own fixed lattice. r²SCAN found the structures, with the middle of a smooth cutoff at 330 eV in the searches and then at 540 eV. HSE06, DD-PBE0 and HISS are single points at those structures, at 510 eV. DD-PBE0 has 1/ε∞ = 0.307 of exact exchange, by the film's calculated ε∞, and HISS is a double range-separated hybrid. An even number of electrons was relaxed without spin, and then tested for a lower magnetic state in r²SCAN, but not in the hybrids. \"HSE06, relaxed\" is no single point, but has each structure converged again in HSE06. At each charge DFT relaxed starting structures about the site. Where a first round of those gave a form of the wanted sort, with an even number of electrons, a learned potential proposed more. The lowest form of that sort was taken, which needn't be the lowest in the cell. Where hops were searched, it then settled, step by step, into any lower minimum that it reaches with its charge kept, either over less than 0.2 eV or, if that minimum is no hop away, by a way no higher than its lowest hop. The film wasn't annealed about it. At +1 it's the ion F⁻ at the chosen O's site, or within 2.5 Å of it. At −1, r²SCAN searched for a form that traps two further electrons on metals, of which one lies within 4.2 Å of that site or of the ion. Where there is none, or the level (+1/−1) lies over the conduction edge, it's a shallow donor as far as this search shows, and any such trap is at most metastable. Its starts had the ion at or beside its site, so that form and level are for an ion that has had no time to diffuse away. Parting into a neutral vacancy and a distant ion is often lower, and is estimated apart, where both were calculated. That adds the vacancy's formation energy to that of the added ion that is its cell's lowest in r²SCAN, with no interaction or barrier. Charge 0 wasn't searched, since all three traps of one electron that we tested gave it to the band in a larger cell. A hop moves the defect by over 1.5 Å, or changes which anions are bonded to each other. It keeps its charge all the way, and in r²SCAN has a barrier back of at least 0.15 eV. Ways on which the charge leaves for a band weren't aimed at, and don't count. A move of under 2.5 Å counts only if the ion both loses a metal and gains one. Changing places with an O was hardly searched. A hop may only cross the void that it's in, and leaving that can take several times as much, so the lowest doesn't show how mobile it is. Its hops were aimed at places between the film's atoms. Most leave its own site vacant, though an O may move in. Those by way of a second vacancy, which may be far lower, weren't searched. A hop's barrier is r²SCAN's highest saddle over the start, with no zero-point energy or correction for images. Where it has several, those within 0.1 eV of that one were tested too, and some lower ones, as where its prefactor is large. Its rate adds the waiting time over any of them that lengthens the wait by a quarter or more in some method. An untested one may still be the slowest. A rate is along that one way, and counts no time in any minimum but the start. A hop's end may fall further. A single hop may be undone, so these aren't the activation energies of diffusion. Climbing-image nudged elastic bands (NEBs) ran towards the likeliest neighbouring minima. A saddle was sought at each hump, and any that converged was relaxed down both sides, until saddles, or NEBs with no hump, joined the two ends, or a few rounds had run. The lowest hops found are given, with each sort of end in turn. Rates are from harmonic transition-state theory with quantum modes and no thermal expansion, times Skodje and Truhlar's tunnelling factor for a parabolic barrier. A prefactor is one saddle's rate divided by exp(−barrier/kT), so it includes the zero-point energy, which the barrier leaves out. Every method's rate has r²SCAN's prefactor, in which any other mode within 15 cm⁻¹ of zero counts as 15. The modes are the whole cell's, at the lower cutoff. Structures and charges are r²SCAN's. A way that was still unjoined after a few rounds of NEBs was dropped, unless those put it under every joined hop, in which case more were run. In, Ga and Zn count as bonded to O, F or N within 2.65, 2.35 and 2.5 Å, and to Cl within 0.35 more. Two anions are bonded within 2.1 Å, or 2.3 with Cl. A metal's count of O leaves out an added O₂. Its bond to O is broken or made if it passes that length by 0.15 Å on both sides.", "film's_making": "The film is modelled by 8 cubic, periodic and stoichiometric cells of 180 atoms, with no surface and no hydrogen of their own. A learned potential cooled each from a melt, at 10 K/ps from 1,900 to 700 K, at no pressure. r²SCAN relaxed the cells to zero pressure, though a cube keeps a shear stress of about 1 GPa, and aged them: it put a vacancy (neutral, and +2) or a proton at each O, or a hydride beside each metal atom, relaxed, undid that and relaxed again, and kept any form that was over 0.04 eV lower with no O–O or metal–metal bond. A wider search can still find lower ones. A sputtered or ALD film isn't made so, and its structure may differ.", "known_errors": "At 14 sites of seven such defects in two compositions, r²SCAN's search was repeated with about twice the starts and paths. Two, of F and Cl in an O's place, found lower starts and hadn't ended. Of the others' 14 lowest barriers, eight stayed within 0.05 eV, and six fell, by 3 to 23%, so a lower hop is often missed. Converged again in cells four times as large, in r²SCAN at the lower cutoff, 13 barriers moved by 0.06 eV (root mean square; 4% of their mean), and one of them by about 20%. Another, which moves 26 atoms, didn't converge there. At the same structures, 94 r²SCAN barriers, none of them O₂'s, differed in VASP by 0.05 eV (root mean square; 4% of their mean), and the oxide ion's by 9%. Against the RPA at the same structures, 131 barriers of F, Cl, N₂ and the oxide ion differed by 8% in r²SCAN, 4% in HSE06, 5% in DD-PBE0 and 14% in HISS (root mean squares, over their mean of 1.3 eV). These defects' prefactors weren't tested, and nor was the harmonic approximation.", "lab_check": "We know of no measured barrier or rate that is surely this defect's, so these values are unchecked.", "cell": {"atoms": "Ga72 O108", "side_Å": 12.74, "film's_density_g/cm³": 5.26}, "site": "cell 3, site 144 (Ga3), an O that was chosen at random, apart from its cell's others", "charges": [{"charge": "+1", "start": {"it_is": "a fluoride ion", "its_anions": [{"atom": "F", "its_metals_(and_how_many_O_each_has)": "Ga at 1.93 Å (4 O), Ga at 1.97 Å (4 O)", "Bader_charge_e": -0.8}]}, "search": "18 relaxations at neighbouring places, 21 NEBs and 17 saddles, some of which may be the same", "hops": [{"hop": "F moves to another place", "its_move_Å": 4.55, "its_metals": {"kept": "none", "lost": "Ga2", "gained": "Ga2"}, "from_its_site_at_the_start_and_the_end_Å": [0.5, 4.8], "an_O_ends_within_1_Å_of_where_it_was": true, "saddles_on_the_way": 3, "film's_change": {"furthest_move": "F by 4.55 Å", "move_over_0.5_Å": "1 F, 5 O and 1 Ga", "bonds_broken": "3 Ga–O", "bonds_made": "4 Ga–O"}, "saddle": {"its_unstable_mode_moves_most": "F", "its_anions": [{"atom": "F", "its_metals_(and_how_many_O_each_has)": "Ga at 1.84 Å (4 O)", "Bader_charge_e": -0.8}], "imaginary_wavenumber_cm⁻¹": 67}, "end": {"it_is": "a fluoride ion", "its_anions": [{"atom": "F", "its_metals_(and_how_many_O_each_has)": "Ga at 1.92 Å (3 O), Ga at 2.01 Å (4 O)", "Bader_charge_e": -0.78}]}, "end_over_the_start_eV": {"r²SCAN": 0.86, "HSE06": 0.9, "DD-PBE0": 0.93, "HISS": 0.98, "HSE06, relaxed": 0.9}, "barrier's_range_across_methods": {"eV": 0.15, "percent_of_their_mean": 10}, "zero-point_change_eV": -0.02, "rates": {"100 °C": {"prefactor_THz": 8.8, "log10_of_the_rate_per_second": {"r²SCAN": -6.3, "HSE06": -6.7, "DD-PBE0": -7.2, "HISS": -8.3, "HSE06, relaxed": -6.7}, "range_in_decades": 2.0}, "250 °C": {"prefactor_THz": 8.1, "log10_of_the_rate_per_second": {"r²SCAN": -0.8, "HSE06": -1.1, "DD-PBE0": -1.5, "HISS": -2.2, "HSE06, relaxed": -1.1}, "range_in_decades": 1.4}, "400 °C": {"prefactor_THz": 7.9, "log10_of_the_rate_per_second": {"r²SCAN": 2.2, "HSE06": 2.0, "DD-PBE0": 1.7, "HISS": 1.1, "HSE06, relaxed": 2.0}, "range_in_decades": 1.1}}}], "barriers_of_the_other_hops_that_were_found,_in_r²SCAN_at_the_lower_cutoff_eV": [2.21, 2.57, 2.74, 3.07], "notes": ["r²SCAN's search also met a minimum 0.31 eV under the start, with the defect 4.9 Å away and 6 of the atoms moved by over 0.5 Å."]}], "note_on_the_runs": "A run of rough relaxations has up to four, with the time of all and the steps of the longest.", "run_times": ["rough r²SCAN relaxations of a search, in our DFT code, 5 runs (180 atoms): 854 to 2,570 s each on 4 vCPUs (AMD EPYC, Intel Xeon).", "rough r²SCAN bands, with their saddles and descents, in our DFT code, 21 runs (180 atoms): 259 to 3,791 s each on 4 vCPUs (AMD EPYC, Intel Xeon).", "r²SCAN saddle search and single point, in our DFT code (180 atoms): 244 s on 8 vCPUs (AMD EPYC).", "single points in HSE06, DD-PBE0, HISS, with the search for lower states, in our DFT code, 2 runs (180 atoms): 50 to 65 s each on one H100.", "HSE06 saddle search and single point, in our DFT code (180 atoms): 35 s on one H100.", "r²SCAN relaxation and single point, in our DFT code (180 atoms): 199 s on 8 vCPUs (AMD EPYC).", "HSE06 relaxation and single point, in our DFT code (180 atoms): 31 s on one H100.", "the whole cell's rough r²SCAN force constants, by finite differences, in our DFT code, 2 runs (180 atoms): 237 to 242 s each on one H100."]}